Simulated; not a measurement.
{"subject": "A substitution in water: the Si–O bond of SiF₃–OPO(OH)₂, attacked in water by H₃PO₄, with 3 further water molecules", "context": "The cluster is a free molecule that stands for one site of phosphosilicate glass, with no lattice to hold it. The etchant is met in hot phosphoric acid. Clusters and etchants are crossed systematically, so this needn't be a workable etch, and one step's rate isn't a film's etch rate.", "cluster_smiles": "O=P(O)(O)[O:2][Si:1](F)(F)F", "etchant_smiles": "[OH:3]P(O)(O)=O", "numbered_atoms": "1 is the centre, 2 leaves it, and 3 or an atom like it attacks. Protons on N, O, S and halogens are free to move, so the names are of the starting forms.", "total_charge": 0, "method": {"search": "A learned potential (OrbMol-v2), with a correction for the solvent that we fitted to DFT, searched at random for the complexes, intermediates and saddles, with protons passing directly or by way of the other molecules. It kept only paths on which the named etchant breaks the named bond, though a water may bind the centre too, and which leave the cluster's other bonds whole. So an attack by another of the molecules, on another bond or on a capping group may be faster. Most of that search ran on a quicker network that we taught to copy the potential, which then refined the lowest. All structures are closed shells, so no path by way of radicals, or of the solid's own electrons and holes, was searched.", "structures_and_vibrations": "B3LYP-D4 in PySCF, in a C-PCM continuum of water with SMD's radii (but at least 2 Å for metals), then converged the lowest candidates, followed each saddle downhill to both its ends by relaxations in short steps, and gave the vibrations, by differences of its forces. Its basis is def2-SVP on H to F, and def2-TZVP on heavier atoms without the main groups' f functions, with diffuse functions on N, chalcogens and halogens. Every structure, vibration and energy here is from DFT or beyond. ", "energies": "Final energies are single points by PySCF, in the def2-TZVPD basis with density fitting, in SMD's continuum of water at 25 °C, with SMD18's radii for Br and I and at least 2 Å for each metal. Elements past Kr have def2's scalar-relativistic core potentials, and there is no other relativity, no spin–orbit coupling and no counterpoise correction. The second continuum is C-PCM, with 1.2 times the van der Waals radii (1.32 Å for H, and at least 2.4 Å for metals) and no surface tensions. The values in a vacuum are on the same structures. There most ions with two or more negative charges don't bind their last electrons, which only the basis holds in.", "charges_and_bond_orders": "Charges, Wiberg's bond orders (both in intrinsic atomic orbitals) and frontier levels are ωB97M-V's in SMD. Atoms are numbered by their lines in that point's own structure, and angles are in degrees.", "free_energies": "A free energy adds to each method's energy the zero-point and thermal terms of a rigid rotor and harmonic oscillator, with Grimme's free-rotor entropy for soft modes, at 1 mol/L. Each state is the lowest arrangement that was found for it, with no symmetry number or entropy of conformers, so values are for one bond. Changes of conformer and of hydrogen bonds, the moves of protons away from an intermediate's centre or within the reactants' and products' complexes, and a metal's uptake of water are all taken to be fast.", "barriers_and_rates": "The barrier is the largest rise in free energy along the path, from the separate reactants, their complex, or any intermediate that is reached before that rise's top. B3LYP-D4, with estimated thermal terms, judges which minima off the path are so reached. But where such a minimum seemed deep enough to raise the barrier, and its way in lay within about 30 kJ/mol of that top, ωB97M-V at 25 °C settles it for all methods. Every method's barrier is along the path that is lowest by ωB97M-V, which needn't be its own lowest. Rates are Eyring's, with no tunnelling or recrossing. The continuum is that of pure water at 25 °C at every temperature, which is a rough stand-in for a hot or concentrated bath, and its own entropy is counted in the energy. Bringing molecules together costs a gas's entropy here, so a barrier from the separate reactants probably grows too fast with temperature, by roughly 15 kJ/mol in 100 K, and these rates give no reliable activation energy."}, "known_errors": "These calculations missed their check against measurements, in every method. On 31 measured rates of molecules in water, ωB97M-V's barriers are 13 kJ/mol (17%) off on average, which is over a hundredfold in rate. It orders 49 of 53 clearly different pairs of molecules' rates rightly, but its differences are about as far off as the measured ones are large. Against 19 etch rates of Si, Ge and their compounds, each taken as one site's barrier, it's 27 kJ/mol (30%) off, and orders only 16 of 21 clear pairs rightly, so it doesn't predict selectivities. Its 22 activation energies are 30 kJ/mol (51%) too low on average. No molecule tested an oxidation, fluoride's attack on Si, or any bond of Si or Ge but Si–O, and nothing tested HfO₂, ZrO₂, a low-k film or any III–V compound but AlN. For Si–O bonds, ωB97M-V's barriers are 13 kJ/mol (19%) too high on average for four methylsiloxanes with H₃O⁺ and OH⁻, but 30 (30%) too low against six etch rates of silica. In our own tests, three new searches in place of the one, with an earlier and less thorough way of following them up, moved 102 barriers by 4 kJ/mol (6%) on average, 13 of them by over 10, and by at most 26. Converging and vibrating the structures again in a triple-zeta basis on every atom moved 21 smaller cases' barriers by 1.2 kJ/mol (1.4%) on average, and by at most 4. The forces leave out the grid's response. Adding it, on a finer grid, moved 34 structures' free energies by 0.3 kJ/mol on average (0.4% of a typical barrier), and by at most 3.", "separate_reactants": {"about": "The zero of every level is the cluster alone at 1 mol/L, and the etchant together with its waters at 1 mol/L, each in the continuum.", "cluster": {"centre": "Si6", "centre's_charge": 2.18, "centre's_neighbours": [{"atoms": "Si6–O5", "group": "O(P), which leaves", "length_ang": 1.604, "bond_order": 0.73, "charge": -0.98, "hydrogen_bonds_accepted": 0}, {"atoms": "Si6–F7", "group": "F", "length_ang": 1.577, "bond_order": 0.68, "charge": -0.56, "hydrogen_bonds_accepted": 0, "angle_from_the_leaving_atom": 111}, {"atoms": "Si6–F8", "group": "F", "length_ang": 1.576, "bond_order": 0.68, "charge": -0.56, "hydrogen_bonds_accepted": 0, "angle_from_the_leaving_atom": 109}, {"atoms": "Si6–F9", "group": "F", "length_ang": 1.578, "bond_order": 0.68, "charge": -0.56, "hydrogen_bonds_accepted": 0, "angle_from_the_leaving_atom": 112}], "highest_filled_eV": -11.696, "lowest_empty_eV": 0.515, "imaginary_modes_counted_as_real_per_cm": ["30i"]}, "etchant_with_its_waters": {"molecules": "H₃PO₄ + 3 H₂O", "highest_filled_eV": -11.023, "imaginary_modes_counted_as_real_per_cm": ["14i"]}}, "mechanism": "associative: the centre takes a new group, and the bond breaks afterwards", "lowest_path_found": [{"point": "the reactants' complex", "molecules": "SiHPO₄F₃⁻ + H₃PO₄ + H₃O⁺ + 2 H₂O", "free_energy_at_25_C_kJ_per_mol": {"ωB97M-V": -3.1, "PBE0-D3(BJ)": -13.2, "r²SCAN-D4": -17.2, "LC-ωPBE-D3(BJ)": -5.6, "ωB97M-V in C-PCM": -1.0}, "energy_without_thermal_terms_by_ωB97M-V_kJ_per_mol": -77.8, "centre": "Si6", "centre's_charge": 2.14, "centre's_neighbours": [{"atoms": "Si6–O5", "group": "O(P), which leaves", "length_ang": 1.59, "bond_order": 0.76, "charge": -0.98, "hydrogen_bonds_accepted": 0}, {"atoms": "Si6–F7", "group": "F", "length_ang": 1.579, "bond_order": 0.67, "charge": -0.56, "hydrogen_bonds_accepted": 0, "angle_from_the_leaving_atom": 112}, {"atoms": "Si6–F8", "group": "F", "length_ang": 1.579, "bond_order": 0.67, "charge": -0.56, "hydrogen_bonds_accepted": 0, "angle_from_the_leaving_atom": 114}, {"atoms": "Si6–F9", "group": "F", "length_ang": 1.586, "bond_order": 0.66, "charge": -0.57, "hydrogen_bonds_accepted": 0, "angle_from_the_leaving_atom": 109}]}, {"point": "saddle 1", "what": "Between the two ends of its descents, Si6–O10 forms.", "unstable_mode_per_cm": "139i", "that_mode_mostly_changes": ["Si6–O10"], "free_energy_at_25_C_kJ_per_mol": {"ωB97M-V": 2.4, "PBE0-D3(BJ)": -3.7, "r²SCAN-D4": -9.9, "LC-ωPBE-D3(BJ)": 1.7, "ωB97M-V in C-PCM": 6.5}, "energy_without_thermal_terms_by_ωB97M-V_kJ_per_mol": -76.7, "centre": "Si6", "centre's_charge": 2.09, "centre's_neighbours": [{"atoms": "Si6–O5", "group": "O(P), which leaves", "length_ang": 1.611, "bond_order": 0.73, "charge": -0.98, "hydrogen_bonds_accepted": 0}, {"atoms": "Si6–F7", "group": "F", "length_ang": 1.616, "bond_order": 0.61, "charge": -0.6, "hydrogen_bonds_accepted": 0, "angle_from_the_leaving_atom": 101}, {"atoms": "Si6–F8", "group": "F", "length_ang": 1.59, "bond_order": 0.65, "charge": -0.57, "hydrogen_bonds_accepted": 0, "angle_from_the_leaving_atom": 119}, {"atoms": "Si6–F9", "group": "F", "length_ang": 1.592, "bond_order": 0.65, "charge": -0.57, "hydrogen_bonds_accepted": 0, "angle_from_the_leaving_atom": 117}, {"atoms": "Si6–O10", "group": "O(P)", "length_ang": 2.323, "bond_order": 0.2, "charge": -0.98, "hydrogen_bonds_accepted": 1, "angle_from_the_leaving_atom": 85}]}, {"point": "intermediate 1", "what": "an adduct", "molecules": "SiH₄P₂O₈F₃⁻ + H₃O⁺ + 2 H₂O", "free_energy_at_25_C_kJ_per_mol": {"ωB97M-V": -26.1, "PBE0-D3(BJ)": -32.5, "r²SCAN-D4": -34.9, "LC-ωPBE-D3(BJ)": -31.5, "ωB97M-V in C-PCM": -21.4}, "energy_without_thermal_terms_by_ωB97M-V_kJ_per_mol": -106.3, "centre": "Si6", "centre's_charge": 2.04, "centre's_neighbours": [{"atoms": "Si6–O5", "group": "O(P), which leaves", "length_ang": 1.764, "bond_order": 0.52, "charge": -0.98, "hydrogen_bonds_accepted": 0}, {"atoms": "Si6–F7", "group": "F", "length_ang": 1.663, "bond_order": 0.56, "charge": -0.63, "hydrogen_bonds_accepted": 0, "angle_from_the_leaving_atom": 176}, {"atoms": "Si6–F8", "group": "F", "length_ang": 1.634, "bond_order": 0.6, "charge": -0.59, "hydrogen_bonds_accepted": 0, "angle_from_the_leaving_atom": 89}, {"atoms": "Si6–F9", "group": "F", "length_ang": 1.633, "bond_order": 0.59, "charge": -0.59, "hydrogen_bonds_accepted": 1, "angle_from_the_leaving_atom": 87}, {"atoms": "Si6–O14", "group": "O(P)", "length_ang": 1.677, "bond_order": 0.62, "charge": -0.97, "hydrogen_bonds_accepted": 0, "angle_from_the_leaving_atom": 93}]}, {"point": "saddle 2", "what": "Between the two ends of its descents, Si6–O5 breaks, H22 moves from O13 to O15 and H26 moves from O16 to O1.", "unstable_mode_per_cm": "176i", "that_mode_mostly_changes": ["O5–Si6"], "free_energy_at_25_C_kJ_per_mol": {"ωB97M-V": 4.2, "PBE0-D3(BJ)": -1.5, "r²SCAN-D4": -8.0, "LC-ωPBE-D3(BJ)": 2.7, "ωB97M-V in C-PCM": 9.1}, "energy_without_thermal_terms_by_ωB97M-V_kJ_per_mol": -71.8, "centre": "Si6", "centre's_charge": 2.08, "centre's_neighbours": [{"atoms": "Si6–O5", "group": "O(P), which leaves", "length_ang": 2.287, "bond_order": 0.22, "charge": -0.98, "hydrogen_bonds_accepted": 1}, {"atoms": "Si6–F7", "group": "F", "length_ang": 1.591, "bond_order": 0.65, "charge": -0.57, "hydrogen_bonds_accepted": 0, "angle_from_the_leaving_atom": 78}, {"atoms": "Si6–F8", "group": "F", "length_ang": 1.617, "bond_order": 0.61, "charge": -0.6, "hydrogen_bonds_accepted": 0, "angle_from_the_leaving_atom": 175}, {"atoms": "Si6–F9", "group": "F", "length_ang": 1.595, "bond_order": 0.64, "charge": -0.57, "hydrogen_bonds_accepted": 0, "angle_from_the_leaving_atom": 80}, {"atoms": "Si6–O14", "group": "O(P)", "length_ang": 1.612, "bond_order": 0.73, "charge": -0.98, "hydrogen_bonds_accepted": 0, "angle_from_the_leaving_atom": 85}], "other_changing_bonds": [{"atoms": "O1–H26", "length_ang": 1.059, "bond_order": 0.6}, {"atoms": "O13–H22", "length_ang": 1.463, "bond_order": 0.22}, {"atoms": "O15–H22", "length_ang": 1.048, "bond_order": 0.6}, {"atoms": "O16–H26", "length_ang": 1.452, "bond_order": 0.23}]}, {"point": "the products' complex", "molecules": "SiH₃PO₅F₃⁻ + H₃PO₄ + H₃O⁺ + H₂O", "free_energy_at_25_C_kJ_per_mol": {"ωB97M-V": -23.6, "PBE0-D3(BJ)": -27.9, "r²SCAN-D4": -32.5, "LC-ωPBE-D3(BJ)": -26.3, "ωB97M-V in C-PCM": -14.3}, "energy_without_thermal_terms_by_ωB97M-V_kJ_per_mol": -101.5, "centre": "Si6", "centre's_charge": 2.03, "centre's_neighbours": [{"atoms": "Si6–O5", "group": "O(P), which leaves", "length_ang": 4.337, "bond_order": 0, "charge": -1.01, "hydrogen_bonds_accepted": 1}, {"atoms": "Si6–F7", "group": "F", "length_ang": 1.63, "bond_order": 0.6, "charge": -0.59, "hydrogen_bonds_accepted": 0}, {"atoms": "Si6–F8", "group": "F", "length_ang": 1.636, "bond_order": 0.58, "charge": -0.59, "hydrogen_bonds_accepted": 1}, {"atoms": "Si6–F9", "group": "F", "length_ang": 1.68, "bond_order": 0.54, "charge": -0.64, "hydrogen_bonds_accepted": 0}, {"atoms": "Si6–O14", "group": "O(P)", "length_ang": 1.773, "bond_order": 0.5, "charge": -0.98, "hydrogen_bonds_accepted": 0}, {"atoms": "Si6–O16", "group": "OH", "length_ang": 1.668, "bond_order": 0.68, "charge": -0.86, "hydrogen_bonds_accepted": 1}]}], "barrier": {"at_25_C_kJ_per_mol": {"ωB97M-V": 46.5, "PBE0-D3(BJ)": 36.0, "r²SCAN-D4": 35.5, "LC-ωPBE-D3(BJ)": 49.2, "ωB97M-V in C-PCM": 44.1}, "range_over_the_methods_kJ_per_mol": 13.7, "that_range_as_percent_of_ωB97M-V's_barrier": 29, "by_ωB97M-V_it_runs": "from intermediate 2, a side well that is reached more easily than that top, to saddle 2", "its_parts_by_ωB97M-V_kJ_per_mol": {"energy_in_a_vacuum": -39.5, "the_continuum": 91.1, "zero_point_energy": -3.9, "thermal_enthalpy": -0.8, "minus_T_times_entropy": -0.4}, "the_same_rise_by_the_structures'_B3LYP-D4_kJ_per_mol": 35.9}, "rates": [{"celsius": 25, "barrier_by_ωB97M-V_kJ_per_mol": 46.5, "log10_of_the_rate_per_second_with_1_mol_per_L_of_etchant": {"ωB97M-V": 4.6, "PBE0-D3(BJ)": 6.5, "r²SCAN-D4": 6.6, "LC-ωPBE-D3(BJ)": 4.2, "ωB97M-V in C-PCM": 5.1}, "log10_of_the_dilute_rate_constant_from_the_separate_reactants_by_ωB97M-V_L_per_mol_s": "so high that the reactants' meeting would limit it"}, {"celsius": 80, "barrier_by_ωB97M-V_kJ_per_mol": 46.7, "log10_of_the_rate_per_second_with_1_mol_per_L_of_etchant": {"ωB97M-V": 6.0, "PBE0-D3(BJ)": 7.5, "r²SCAN-D4": 7.6, "LC-ωPBE-D3(BJ)": 5.6, "ωB97M-V in C-PCM": 6.3}}, {"celsius": 160, "barrier_by_ωB97M-V_kJ_per_mol": 47.1, "log10_of_the_rate_per_second_with_1_mol_per_L_of_etchant": {"ωB97M-V": 7.3, "PBE0-D3(BJ)": 8.5, "r²SCAN-D4": 8.6, "LC-ωPBE-D3(BJ)": 6.9, "ωB97M-V in C-PCM": 7.6}}], "other_minima": [{"point": "intermediate 2", "what": "an adduct", "molecules": "SiH₇P₂O₉F₃ + 2 H₂O", "free_energy_at_25_C_kJ_per_mol": {"ωB97M-V": -42.3, "PBE0-D3(BJ)": -37.5, "r²SCAN-D4": -43.6, "LC-ωPBE-D3(BJ)": -46.5, "ωB97M-V in C-PCM": -34.9}, "energy_without_thermal_terms_by_ωB97M-V_kJ_per_mol": -123.4, "centre": "Si6", "centre's_charge": 1.97, "centre's_neighbours": [{"atoms": "Si6–O5", "group": "O(P), which leaves", "length_ang": 1.767, "bond_order": 0.51, "charge": -0.98, "hydrogen_bonds_accepted": 0}, {"atoms": "Si6–F7", "group": "F", "length_ang": 1.67, "bond_order": 0.53, "charge": -0.64, "hydrogen_bonds_accepted": 0, "angle_from_the_leaving_atom": 171}, {"atoms": "Si6–F8", "group": "F", "length_ang": 1.662, "bond_order": 0.55, "charge": -0.63, "hydrogen_bonds_accepted": 0, "angle_from_the_leaving_atom": 94}, {"atoms": "Si6–F9", "group": "F", "length_ang": 1.669, "bond_order": 0.54, "charge": -0.64, "hydrogen_bonds_accepted": 0, "angle_from_the_leaving_atom": 89}, {"atoms": "Si6–O10", "group": "O(P)", "length_ang": 1.817, "bond_order": 0.46, "charge": -0.96, "hydrogen_bonds_accepted": 0, "angle_from_the_leaving_atom": 89}, {"atoms": "Si6–O17", "group": "OH₂", "length_ang": 1.909, "bond_order": 0.39, "charge": -0.68, "hydrogen_bonds_accepted": 0, "angle_from_the_leaving_atom": 85}]}], "ways_into_side_wells": [{"from": "intermediate 1", "to": "intermediate 2", "point": "saddle 3", "what": "Between the two ends of its descents, Si6–O17 forms.", "unstable_mode_per_cm": "70i", "that_mode_mostly_changes": ["Si6–O17"], "free_energy_at_25_C_kJ_per_mol": {"ωB97M-V": -2.3, "PBE0-D3(BJ)": -5.4, "r²SCAN-D4": -11.7, "LC-ωPBE-D3(BJ)": -8.0, "ωB97M-V in C-PCM": 5.2}, "energy_without_thermal_terms_by_ωB97M-V_kJ_per_mol": -79.6, "centre": "Si6", "centre's_charge": 2.02, "centre's_neighbours": [{"atoms": "Si6–O5", "group": "O(P), which leaves", "length_ang": 1.721, "bond_order": 0.58, "charge": -0.97, "hydrogen_bonds_accepted": 0}, {"atoms": "Si6–F7", "group": "F", "length_ang": 1.619, "bond_order": 0.6, "charge": -0.6, "hydrogen_bonds_accepted": 0, "angle_from_the_leaving_atom": 105}, {"atoms": "Si6–F8", "group": "F", "length_ang": 1.647, "bond_order": 0.58, "charge": -0.61, "hydrogen_bonds_accepted": 0, "angle_from_the_leaving_atom": 151}, {"atoms": "Si6–F9", "group": "F", "length_ang": 1.656, "bond_order": 0.57, "charge": -0.62, "hydrogen_bonds_accepted": 0, "angle_from_the_leaving_atom": 87}, {"atoms": "Si6–O10", "group": "O(P)", "length_ang": 1.732, "bond_order": 0.53, "charge": -0.98, "hydrogen_bonds_accepted": 0, "angle_from_the_leaving_atom": 88}, {"atoms": "Si6–O17", "group": "OH₂", "length_ang": 2.97, "bond_order": 0.05, "charge": -0.69, "hydrogen_bonds_accepted": 1, "angle_from_the_leaving_atom": 76}]}], "other_saddles_or_held_points": {"about": "These are the structures' own B3LYP-D4 energies, with no thermal terms, above the reactants' complex. None is on the paths above.", "list": [{"between": ["intermediate 2", "an adduct"], "is_a_saddle": true, "energy_kJ_per_mol": -6.9, "changing_bonds_ang": ["O–H 1.16", "O–H 1.26"]}, {"between": ["the products' complex", "an adduct"], "is_a_saddle": true, "energy_kJ_per_mol": 23.4, "changing_bonds_ang": ["O–Si 2.28"]}, {"between": ["the products' complex", "intermediate 2"], "is_a_saddle": true, "energy_kJ_per_mol": 25.7, "changing_bonds_ang": ["O–Si 2.61", "O–H 1.05", "O–H 1.45"]}]}, "starts_in_the_search": 8737, "series": ["SiF₃ bound to a glass's dopant through O, in which what changes is the group that leaves", "SiF₃–OPO(OH)₂ with each etchant"], "structures_ang": {"the separate cluster": ["O -1.404 -1.510 0.203", "P -0.027 -1.081 0.462", "O 0.473 -1.067 1.950", "O 1.030 -1.966 -0.276", "O 0.243 0.414 -0.043", "Si -0.396 1.572 -0.949", "F -1.647 2.230 -0.248", "F 0.688 2.693 -1.175", "F -0.856 1.026 -2.356", "H -0.075 -0.574 2.588", "H 1.971 -1.737 -0.157"], "the reactants' complex": ["O -1.915 -0.003 0.238", "P -1.519 1.402 0.579", "O -2.841 2.155 1.031", "O -0.736 2.210 -0.406", "O -0.666 1.309 1.950", "Si 0.692 1.579 2.730", "F 1.182 0.298 3.513", "F 1.865 2.128 1.827", "F 0.437 2.688 3.836", "O 0.739 -2.516 -0.770", "P 0.925 -1.890 0.654", "O -0.478 -1.858 1.355", "O 1.779 -2.933 1.465", "O 1.629 -0.579 0.656", "O -1.204 -1.330 -2.032", "O 1.449 1.163 -1.225", "O 0.777 -0.031 -3.383", "H -2.740 3.112 1.174", "H 0.592 1.643 -0.935", "H -0.026 -2.120 -1.311", "H -1.106 -1.159 0.971", "H 1.427 -3.841 1.504", "H -1.575 -0.787 -1.291", "H -1.933 -1.872 -2.372", "H 1.227 0.697 -2.117", "H 1.579 0.438 -0.519", "H -0.034 -0.493 -3.060", "H 0.475 0.591 -4.063"], "saddle 1": ["O -0.161 2.128 0.256", "P 1.122 1.800 -0.457", "O 2.179 1.034 0.276", "O 1.687 3.182 -1.005", "O 0.753 1.013 -1.805", "Si 0.640 -0.405 -2.561", "F 1.535 -0.121 -3.877", "F 1.441 -1.653 -1.990", "F -0.743 -0.715 -3.286", "O -0.656 -1.032 -0.739", "P -2.009 -0.582 -0.276", "O -3.213 -1.372 -0.903", "O -2.263 0.927 -0.602", "O -2.247 -0.840 1.244", "O 1.566 -0.518 2.183", "O 0.737 -2.607 0.996", "O -0.676 0.783 2.571", "H 1.871 0.096 1.408", "H 2.575 3.136 -1.401", "H 0.235 -2.153 0.277", "H -3.180 -1.497 -1.868", "H -1.480 1.514 -0.310", "H -0.499 1.446 1.854", "H 0.721 -0.078 2.509", "H 1.441 -3.105 0.553", "H 1.276 -1.410 1.741", "H -1.696 -0.246 1.851", "H -0.956 1.272 3.360"], "intermediate 1": ["O -1.458 2.188 -0.995", "P -1.233 1.836 0.435", "O -2.343 2.560 1.295", "O 0.126 2.357 1.029", "O -1.287 0.311 0.660", "Si -1.220 -0.872 1.968", "F -1.267 -1.999 3.190", "F -1.803 0.256 2.997", "F -2.134 -1.842 1.024", "O 2.914 -1.388 1.677", "P 1.663 -0.873 0.878", "O 1.910 0.542 0.478", "O 1.502 -1.872 -0.308", "O 0.441 -1.053 1.827", "O -0.752 -1.805 -1.648", "O -0.396 0.605 -2.693", "O 2.061 1.009 -2.217", "H -2.350 2.323 2.240", "H 0.896 1.733 0.841", "H 2.871 -2.306 2.003", "H 0.621 0.775 -2.549", "H 0.645 -1.849 -0.845", "H -0.890 -2.553 -2.252", "H -1.481 -1.842 -1.002", "H -0.582 -0.322 -2.353", "H -0.871 1.251 -2.051", "H 2.321 1.927 -2.392", "H 2.099 0.901 -1.236"], "saddle 2": ["O 0.728 1.069 2.236", "P 0.185 -0.368 2.070", "O -0.251 -0.740 3.532", "O 1.351 -1.344 1.699", "O -0.936 -0.461 1.062", "Si -1.670 -2.357 0.014", "F -2.915 -1.385 -0.178", "F -2.307 -3.691 -0.642", "F -1.433 -2.934 1.483", "O 1.214 -2.130 -2.852", "P 0.625 -1.191 -1.715", "O 1.765 -0.854 -0.799", "O -0.170 -0.067 -2.313", "O -0.380 -2.170 -0.934", "O -1.379 1.441 -0.720", "O 2.083 1.741 0.234", "O 0.136 3.555 -0.590", "H -0.806 -1.536 3.619", "H 1.619 -1.248 0.719", "H 0.590 -2.348 -3.566", "H 1.510 2.402 -0.212", "H -0.891 0.868 -1.449", "H -0.840 2.292 -0.611", "H -1.274 0.878 0.104", "H 2.024 0.916 -0.301", "H 1.321 1.398 1.422", "H 0.140 4.058 -1.421", "H -0.041 4.207 0.109"], "the products' complex": ["O 0.004 2.522 1.644", "P -1.331 2.198 0.904", "O -1.145 2.453 -0.631", "O -2.316 3.333 1.383", "O -1.910 0.864 1.228", "Si 2.152 -0.651 1.100", "F 3.355 -1.004 0.059", "F 1.055 -1.839 1.348", "F 3.080 -1.213 2.383", "O -0.495 0.356 -2.056", "P 0.806 -0.304 -1.688", "O 2.019 0.215 -2.550", "O 0.778 -1.853 -1.950", "O 1.180 -0.010 -0.237", "O -1.008 -2.910 -0.267", "O 1.948 0.835 1.831", "O -2.430 -0.750 -0.647", "H -0.865 1.667 -1.201", "H -2.017 4.251 1.255", "H -1.816 -0.353 -1.341", "H 1.887 0.211 -3.515", "H 0.094 -2.352 -1.416", "H -1.367 -3.812 -0.288", "H -0.477 -2.836 0.547", "H 0.746 1.828 1.656", "H 2.360 0.922 2.705", "H -2.003 -1.641 -0.426", "H -2.284 -0.127 0.169"], "intermediate 2": ["O -1.409 0.179 -1.976", "P -1.408 -1.237 -1.503", "O -2.495 -1.527 -0.406", "O -1.819 -2.160 -2.720", "O -0.047 -1.764 -1.019", "Si 1.064 -1.530 0.334", "F 2.228 -1.121 1.459", "F 0.155 -2.434 1.391", "F 1.948 -2.845 -0.191", "O 0.114 -0.063 0.832", "P 0.011 1.446 0.815", "O 1.229 2.196 1.409", "O -1.158 1.890 1.734", "O -0.186 1.948 -0.643", "O 3.427 1.626 0.114", "O -3.244 0.384 1.308", "O 2.071 -0.452 -0.878", "H -2.736 -0.784 0.221", "H -1.789 -3.119 -2.552", "H -3.570 -0.037 2.121", "H 2.645 0.290 -0.532", "H -2.009 1.352 1.611", "H 4.211 1.428 0.654", "H 2.113 2.048 0.938", "H 3.714 2.282 -0.544", "H -4.005 0.874 0.950", "H -0.686 1.272 -1.244", "H 1.626 -0.143 -1.685"], "saddle 3": ["O -0.241 0.636 -2.564", "P -0.183 -0.782 -2.108", "O -1.352 -1.163 -1.135", "O -0.250 -1.819 -3.302", "O 1.142 -1.234 -1.439", "Si 2.150 -0.696 -0.151", "F 3.246 0.262 -0.861", "F 2.556 -0.676 1.444", "F 2.942 -2.144 -0.292", "O 0.953 0.505 0.203", "P 0.439 1.914 0.489", "O 1.554 2.808 1.154", "O -0.733 1.876 1.425", "O 0.116 2.569 -0.894", "O -0.894 -0.263 2.799", "O -2.779 0.641 -0.067", "O -0.122 -2.048 1.204", "H -1.928 -0.393 -0.742", "H -1.011 -1.706 -3.898", "H -2.180 1.172 0.505", "H -0.213 -2.962 1.517", "H -0.823 0.631 2.283", "H -0.565 -1.035 2.163", "H 2.358 2.954 0.622", "H -0.288 -0.217 3.561", "H -3.142 1.269 -0.712", "H -0.057 1.869 -1.616", "H -0.694 -1.968 0.411"]}, "run_times": ["search by a learned potential (OrbMol-v2) plus a model of solvation (28 atoms): 772 s on 32 vCPUs (Intel Xeon).", "convergence of saddles, with the descents to their ends, by B3LYP-D4 in C-PCM water, in PySCF, 6 runs (28 atoms): 553 to 1,376 s each on 16 vCPUs (AMD EPYC, Intel Xeon).", "relaxation of the lowest candidates by B3LYP-D4 in C-PCM water, in PySCF, 5 runs (28 atoms): 174 to 961 s each on 16 vCPUs (AMD EPYC, Intel Xeon).", "vibrations by B3LYP-D4 in C-PCM water, in PySCF, 7 runs (28 atoms): 822 to 1,325 s each on 32 vCPUs (AMD EPYC, Intel Xeon).", "def2-TZVPD single points in PySCF, in four functionals in SMD water, and in ωB97M-V also in C-PCM and a vacuum, 10 runs (28 atoms): 978 to 1,833 s each on 8 vCPUs (AMD EPYC, Intel Xeon).", "search by a learned potential (OrbMol-v2) plus a model of solvation, 3 runs (11 to 17 atoms): 78 to 428 s each on 16 vCPUs (AMD EPYC, Intel Xeon).", "relaxation of the lowest candidates by B3LYP-D4 in C-PCM water, in PySCF, 4 runs (8 to 17 atoms): 66 to 437 s each on 4 vCPUs (AMD EPYC, Intel Xeon).", "vibrations by B3LYP-D4 in C-PCM water, in PySCF, 3 runs (11 to 17 atoms): 85 to 213 s each on 16 vCPUs (AMD EPYC).", "def2-TZVPD single points in PySCF, in four functionals in SMD water, and in ωB97M-V also in C-PCM and a vacuum, 4 runs (8 to 17 atoms): 177 to 293 s each on 4 vCPUs (AMD EPYC, Intel Xeon).", "search by a learned potential (OrbMol-v2) plus a model of solvation (8 atoms): 161 s on 4 vCPUs (AMD EPYC).", "vibrations by B3LYP-D4 in C-PCM water, in PySCF (8 atoms): 79 s on 4 vCPUs (AMD EPYC)."]}